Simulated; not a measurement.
{"material": "Cc Cu₂SiS₃(010) on I4₁/amd TiO₂(101)", "family": "junctions of semiconductors and insulators", "design": {"substrate": "TiO2 I4_1/amd", "film": "Cu2SiS3", "fit": 1}, "method": "One abrupt interface between two stoichiometric slabs in vacuum, at 0 K, with the film strained to the substrate. Indices are on the axes of each space group's standard setting. Each crystal was relaxed beforehand in r²SCAN+rVV10 in VASP. The learned potential PET-MAD ranked its faces and endings, and with D3 chose the arrangement, and but for magnetic metals and some other magnets set the film's thinning and inner displacements and each slab's far face, which DFT holds as they are. r²SCAN+rVV10 in our DFT code (PAW, 480 eV, dipole correction) relaxed up to 6 Å on each side of the interface, and the same atoms of each slab alone, for up to three pairs of endings. The values are those of the pair with the highest work of separation less the cost of its two cuts, which is the potential's less what the bare slabs gain in DFT. Band edges are those of the unstrained bulk crystals in HSE06, plus any spin–orbit shift from r²SCAN in VASP, lined up by the atoms' potentials in each slab's middle, and followed to the interface along any field there.", "check_against_measurements": {"summary": "The valence offsets were compared with published measurements on 103 pairs, whatever face was measured, and the conduction offsets on 40, many of them derived from measured gaps. They were 0.91 and 0.93 eV off (root mean square). Half of the valence offsets were within 0.38 eV, but 19 missed by over 1 eV, and the worst by 3.9 eV. Sorted afterwards, those with a face that is said to be made neutral by a partly filled plane, or with a warning of a field, did no better than predicting no change, and those with a gap of over 6 eV were about 1.2 eV off. The work and the dipole are unchecked. About a fifth of the library was added after this comparison: most of its magnets, ordered alloys and semimetals, every crystal of over 24 atoms, and those with Pr, Nd or a noble gas.", "properties": {"valence offset": {"bar": "missed, with a mean error in a change of 0.92 eV, against a bar of 0.35 and 1.76 for predicting no change", "least_change_taken_as_resolved": "0.95 eV"}, "conduction offset": {"bar": "missed, with a mean error in a change of 0.70 eV, against a bar of 0.35 and 1.42 for predicting no change", "least_change_taken_as_resolved": "0.95 eV"}}}, "known_limit": "Our DFT code often warns that a k-mesh, which is shifted off Γ, lacks the crystal's symmetry. For 107 bulk crystals with that warning, the HSE06 gaps were within 0.1 eV of VASP's. Its effect on the slabs is untested.", "warnings": ["Nothing tests how far the two crystals would react in time, or whether this interface could be grown. Other faces, endings or oxygen contents can give very different values."], "caution": "Some of these results are doubtful; see the notes after them.", "substrate": {"formula": "TiO2", "space_group": "I4_1/amd", "lattice_lengths_A": [3.785, 3.785, 9.516], "face": "(101)", "cells_in_the_ending": 1, "outer_planes_before_relaxing": "O, TiO at 0.8 Å, TiO at 1.5 Å, O at 2.3 Å", "on_the_relaxed_bare_face": "each element's outermost atom lies at a depth of 0.0 Å for O and 0.8 Å for Ti", "hse06_gap_eV": 3.59, "r2scan_rvv10_gap_without_spin_orbit_coupling_eV": 2.48, "spin_orbit_coupling_included": false, "bare_ionisation_energy_eV": 8.53, "bare_electron_affinity_eV": 4.94}, "film": {"formula": "Cu2SiS3", "space_group": "Cc", "lattice_lengths_A": [6.284, 11.067, 6.266], "face": "(010)", "cells_in_the_ending": 1, "outer_planes_before_relaxing": "CuSiS₂, Cu₂S₂ at 1.9 Å", "on_the_relaxed_bare_face": "each element's outermost atom lies at a depth of 0.0 Å for S, 0.8 Å for Cu and 0.8 Å for Si", "note": "The lattice lengths are the unstrained crystal's, and the bare levels the strained film's.", "hse06_gap_eV": 2.51, "r2scan_rvv10_gap_without_spin_orbit_coupling_eV": 1.66, "spin_orbit_coupling_included": true, "bare_ionisation_energy_eV": 6.03, "bare_electron_affinity_eV": 3.52}, "fit": "2 cells of Cu₂SiS₃(010) on 4 of TiO₂(101), with [101] along [010], in 77.5 Å² and 240 atoms; the film is strained by +3.0% and +0.7% in the plane and −1.0% along its normal", "values": {"valence_offset_eV": 2.7, "conduction_offset_eV": 1.61, "work_of_separation_J_per_m2": 1.23, "shortest_distance_across_A": 1.66, "interface_dipole_eV": 0.19, "alignment": "staggered (type II), with the lower conduction edge in TiO₂ and the higher valence edge in Cu₂SiS₃"}, "standard_errors": {"valence_offset_eV": 0.2, "conduction_offset_eV": 0.2, "interface_dipole_eV": 0.2}, "definitions": {"valence_offset_eV": "The film's valence edge less the substrate's.", "conduction_offset_eV": "The film's conduction edge less the substrate's.", "work_of_separation_J_per_m2": "The energy to part the interface into two relaxed slabs, with the film still strained.", "shortest_distance_across_A": "The shortest distance between an atom of the substrate and one of the film.", "interface_dipole_eV": "How far joining raises the film's levels against the substrate's, from where a common vacuum level puts them.", "standard_errors": "Rough allowances for tied endings, a field in a slab, charge in r²SCAN's bands or a semimetal's gap on the k-mesh. They aren't statistical, and leave out the method's own error."}, "search": ["the learned potential PET-MAD, with D3's dispersion, relaxed 32 placings, and has a work of separation of 1.30 J/m² for this one", "TiO₂ ends, before relaxing and in one cell of its face, in O, TiO at 0.8 Å, TiO at 1.5 Å, O at 2.3 Å", "Cu₂SiS₃ ends, before relaxing and in one cell of its face, in CuSiS₂, Cu₂S₂ at 1.9 Å"], "other_endings": [], "bonding": "shortest distance across 1.66 Å (Si–O, the film's atom first); contacts within 1.17 times their covalent radii and 0.7 Å of both atoms' shortest: Si–O 2.6 per nm² at 1.66 Å, Cu–O 2.6 per nm² at 2.06–2.07 Å, S–Ti 5.2 per nm² at 2.51–2.65 Å", "structure": {"cell_A": [[-7.571, 0.0, 0.0], [0.0, -10.242, 0.0], [0.0, 0.0, 56.0]], "symbols": "O Ti O O Ti O O Ti O O Ti O O Ti O O Ti O O Ti O O Ti O O Ti O O Ti O O Ti O O Ti O O Ti O O Ti O O Ti O O Ti O O Ti O O Ti O O Ti O O Ti O O Ti O O Ti O O Ti O O Ti O O Ti O O Ti O O Ti O O Ti O O Ti O O Ti O O Ti O O Ti O O Ti O O Ti O O Ti O O Ti O O Ti O O Ti O O Ti O O Ti O O Ti O O Ti O O Ti O O Ti O O Ti O O Ti O O Ti O O Ti O S S Si Cu S Cu Cu S Cu Si S S S S Si Cu S Cu Cu S Cu Si S S S S Si Cu S Cu Cu S Cu Si S S S S Si Cu S Cu Cu S Cu Si S S S S Si Cu S Cu Cu S Cu Si S S S S Si Cu S Cu Cu S Cu Si S S S S Si Cu S Cu Cu S Cu Si S S S S Si Cu S Cu Cu S Cu Si S S", "substrate_atoms": 144, "positions_from_the_learned_potential_A": [[-5.68, -4.17, 7.15], [-5.68, -2.56, 8.0], [-3.79, -2.06, 7.78], [-5.68, -0.61, 8.55], [-3.79, -0.23, 8.57], [-5.68, -3.5, 9.51], [-3.79, -0.62, 10.61], [-5.67, -3.98, 11.41], [-3.79, -3.58, 11.53], [-5.68, -2.1, 12.09], [-3.79, -1.74, 12.23], [-5.68, -5.01, 12.97], [-3.79, -2.07, 14.14], [-3.79, -0.22, 14.87], [-3.79, -4.98, 15.02], [-5.68, -3.5, 15.61], [-3.79, -3.13, 15.75], [-3.79, -1.29, 16.48], [-3.79, -3.47, 17.66], [-3.79, -1.62, 18.39], [-5.68, -1.26, 18.54], [-5.68, -4.9, 19.12], [-3.79, -4.53, 19.27], [-3.79, -2.69, 20.0], [-3.79, -4.87, 21.17], [-3.79, -3.02, 21.91], [-5.69, -2.67, 22.07], [-3.79, -1.19, 22.65], [-5.68, -0.8, 22.75], [-3.81, -4.11, 23.52], [-5.75, -1.18, 24.64], [-3.9, -4.41, 25.36], [-5.75, -4.08, 25.48], [-3.87, -2.6, 26.15], [-5.75, -2.13, 26.26], [-5.59, -0.46, 26.99], [-1.9, -4.17, 7.15], [-1.9, -2.56, 8.0], [-0.0, -2.06, 7.78], [-1.9, -0.61, 8.55], [-0.01, -0.23, 8.57], [-1.89, -3.5, 9.51], [-0.0, -0.62, 10.61], [-1.89, -3.98, 11.41], [-7.57, -3.58, 11.53], [-1.89, -2.1, 12.09], [-0.0, -1.74, 12.23], [-1.89, -5.01, 12.97], [-0.0, -2.07, 14.14], [-0.0, -0.22, 14.87], [-0.0, -4.98, 15.02], [-1.89, -3.5, 15.61], [-0.0, -3.13, 15.75], [-0.0, -1.29, 16.48], [-0.0, -3.47, 17.66], [-0.0, -1.62, 18.39], [-1.89, -1.26, 18.54], [-1.89, -4.9, 19.12], [-0.0, -4.53, 19.27], [-0.0, -2.69, 20.0], [-0.0, -4.87, 21.17], [-0.0, -3.02, 21.91], [-1.91, -2.66, 22.07], [-0.02, -1.18, 22.64], [-1.9, -0.82, 22.74], [-0.08, -4.1, 23.51], [-1.95, -1.15, 24.74], [-0.05, -4.47, 25.44], [-1.97, -4.04, 25.57], [-0.08, -2.6, 26.22], [-1.95, -2.25, 26.27], [-1.68, -0.39, 27.16], [-3.79, -9.29, 7.15], [-3.79, -7.68, 8.0], [-1.89, -7.18, 7.78], [-3.79, -5.73, 8.55], [-1.9, -5.35, 8.57], [-3.79, -8.62, 9.51], [-1.89, -5.74, 10.61], [-3.78, -9.1, 11.41], [-1.89, -8.7, 11.53], [-3.79, -7.22, 12.09], [-1.89, -6.86, 12.23], [-3.79, -10.13, 12.97], [-1.89, -7.19, 14.14], [-1.89, -5.34, 14.87], [-1.89, -10.1, 15.02], [-3.79, -8.62, 15.61], [-1.89, -8.26, 15.75], [-1.89, -6.41, 16.48], [-1.89, -8.59, 17.66], [-1.89, -6.74, 18.39], [-3.79, -6.38, 18.54], [-3.79, -10.02, 19.12], [-1.89, -9.65, 19.27], [-1.89, -7.81, 20.0], [-1.89, -9.99, 21.17], [-1.89, -8.14, 21.91], [-3.77, -7.78, 22.06], [-1.89, -6.31, 22.65], [-3.77, -5.94, 22.74], [-1.88, -9.23, 23.52], [-3.73, -6.27, 24.74], [-1.78, -9.53, 25.36], [-3.71, -9.17, 25.58], [-1.81, -7.72, 26.15], [-3.74, -7.36, 26.27], [-4.01, -5.51, 27.16], [-0.0, -9.29, 7.15], [-0.0, -7.68, 8.0], [-5.68, -7.18, 7.78], [-0.0, -5.73, 8.55], [-5.69, -5.35, 8.57], [-0.0, -8.62, 9.51], [-5.68, -5.74, 10.61], [-7.57, -9.1, 11.41], [-5.68, -8.7, 11.53], [-0.0, -7.22, 12.09], [-5.68, -6.86, 12.23], [-0.0, -10.13, 12.97], [-5.68, -7.19, 14.14], [-5.68, -5.34, 14.87], [-5.68, -10.1, 15.02], [-0.0, -8.62, 15.61], [-5.68, -8.26, 15.75], [-5.68, -6.41, 16.48], [-5.68, -8.59, 17.66], [-5.68, -6.74, 18.39], [-0.0, -6.38, 18.54], [-0.0, -10.02, 19.12], [-5.68, -9.65, 19.27], [-5.68, -7.81, 20.0], [-5.68, -9.99, 21.17], [-5.68, -8.14, 21.91], [-7.56, -7.79, 22.07], [-5.66, -6.3, 22.64], [-7.56, -5.92, 22.75], [-5.6, -9.23, 23.51], [-7.5, -6.29, 24.64], [-5.63, -9.59, 25.45], [-7.51, -9.2, 25.47], [-5.6, -7.72, 26.21], [-7.51, -7.25, 26.26], [-0.09, -5.57, 26.99], [-1.07, -0.83, 48.85], [-4.6, -0.78, 48.75], [-2.82, -1.63, 48.1], [-6.63, -1.55, 48.05], [-2.85, -3.36, 46.92], [-4.75, -4.73, 46.91], [-0.93, -4.66, 46.8], [-2.82, -8.45, 46.67], [-2.81, -2.08, 45.03], [-6.75, -2.1, 44.98], [-0.86, -0.82, 44.95], [-4.84, -0.87, 44.88], [-2.95, -8.55, 43.2], [-2.76, -3.38, 43.11], [-1.07, -4.64, 43.11], [-0.92, -9.77, 43.09], [-4.72, -0.76, 41.42], [-2.82, -7.17, 41.35], [-2.82, -2.05, 41.25], [-0.94, -0.76, 41.18], [-0.92, -4.65, 39.52], [-1.08, -9.76, 39.49], [-2.76, -8.49, 39.49], [-2.95, -3.43, 39.4], [-1.05, -0.87, 37.72], [-4.65, -0.81, 37.64], [-2.97, -2.08, 37.64], [-6.6, -2.09, 37.61], [-2.82, -3.32, 35.95], [-4.71, -4.61, 35.87], [-0.92, -4.61, 35.77], [-2.83, -8.44, 35.7], [-2.81, -2.09, 34.04], [-6.75, -2.08, 34.01], [-0.87, -0.81, 34.01], [-4.84, -0.87, 33.92], [-2.93, -8.56, 32.27], [-2.78, -3.41, 32.22], [-1.08, -4.64, 32.15], [-0.88, -9.77, 32.11], [-4.79, -0.78, 30.48], [-2.76, -7.13, 30.44], [-2.89, -2.01, 30.41], [-1.03, -0.75, 30.22], [-0.42, -4.49, 28.76], [-1.44, -9.75, 28.54], [-3.2, -8.5, 28.67], [-2.46, -3.38, 28.64], [-4.85, -5.95, 48.85], [-0.81, -5.9, 48.75], [-6.61, -6.76, 48.1], [-2.85, -6.67, 48.05], [-6.64, -8.48, 46.92], [-0.96, -9.85, 46.91], [-4.71, -9.78, 46.8], [-6.6, -3.33, 46.67], [-6.59, -7.21, 45.03], [-2.97, -7.22, 44.98], [-4.65, -5.94, 44.95], [-1.06, -5.99, 44.88], [-6.73, -3.43, 43.2], [-6.55, -8.5, 43.11], [-4.86, -9.76, 43.11], [-4.7, -4.65, 43.09], [-0.93, -5.88, 41.42], [-6.61, -2.05, 41.35], [-6.6, -7.17, 41.25], [-4.72, -5.88, 41.18], [-4.7, -9.77, 39.52], [-4.86, -4.64, 39.49], [-6.55, -3.37, 39.49], [-6.73, -8.55, 39.4], [-4.84, -5.99, 37.72], [-0.87, -5.94, 37.64], [-6.75, -7.2, 37.64], [-2.81, -7.21, 37.61], [-6.61, -8.44, 35.95], [-0.93, -9.73, 35.87], [-4.71, -9.73, 35.77], [-6.61, -3.32, 35.7], [-6.6, -7.21, 34.04], [-2.97, -7.2, 34.01], [-4.65, -5.93, 34.01], [-1.06, -5.99, 33.92], [-6.74, -3.42, 32.22], [-6.54, -8.48, 32.16], [-4.87, -9.76, 32.15], [-4.72, -4.66, 32.11], [-0.86, -5.9, 30.49], [-6.68, -2.06, 30.3], [-6.53, -7.19, 30.26], [-4.64, -5.88, 30.21], [-5.26, -9.61, 28.75], [-4.23, -4.63, 28.54], [-5.97, -3.35, 28.52], [-7.28, -8.46, 28.5]], "relaxed_positions_A": [[-5.68, -4.17, 7.15], [-5.68, -2.56, 8.0], [-3.79, -2.06, 7.78], [-5.68, -0.61, 8.55], [-3.79, -0.23, 8.57], [-5.68, -3.5, 9.51], [-3.79, -0.62, 10.61], [-5.67, -3.98, 11.41], [-3.79, -3.58, 11.53], [-5.68, -2.1, 12.09], [-3.79, -1.74, 12.23], [-5.68, -5.01, 12.97], [-3.79, -2.07, 14.14], [-3.79, -0.22, 14.87], [-3.79, -4.98, 15.02], [-5.68, -3.5, 15.61], [-3.79, -3.13, 15.75], [-3.79, -1.29, 16.48], [-3.79, -3.47, 17.66], [-3.79, -1.62, 18.39], [-5.68, -1.26, 18.54], [-5.68, -4.9, 19.12], [-3.79, -4.53, 19.27], [-3.79, -2.69, 20.0], [-3.79, -4.87, 21.17], [-3.79, -3.02, 21.91], [-5.69, -2.66, 22.06], [-3.79, -1.19, 22.65], [-5.69, -0.8, 22.77], [-3.81, -4.1, 23.51], [-5.75, -1.15, 24.66], [-3.91, -4.39, 25.37], [-5.75, -4.06, 25.47], [-3.88, -2.58, 26.17], [-5.74, -2.11, 26.3], [-5.59, -0.41, 27.01], [-1.9, -4.17, 7.15], [-1.9, -2.56, 8.0], [-0.0, -2.06, 7.78], [-1.9, -0.61, 8.55], [-0.01, -0.23, 8.57], [-1.89, -3.5, 9.51], [-0.0, -0.62, 10.61], [-1.89, -3.98, 11.41], [-7.57, -3.58, 11.53], [-1.89, -2.1, 12.09], [0.0, -1.74, 12.23], [-1.89, -5.01, 12.97], [0.0, -2.07, 14.14], [0.0, -0.22, 14.87], [0.0, -4.98, 15.02], [-1.89, -3.5, 15.61], [0.0, -3.13, 15.75], [0.0, -1.29, 16.48], [0.0, -3.47, 17.66], [0.0, -1.62, 18.39], [-1.89, -1.26, 18.54], [-1.89, -4.9, 19.12], [0.0, -4.53, 19.27], [0.0, -2.69, 20.0], [0.0, -4.87, 21.17], [0.0, -3.02, 21.91], [-1.91, -2.65, 22.05], [-0.02, -1.18, 22.64], [-1.91, -0.82, 22.77], [-0.08, -4.1, 23.5], [-1.96, -1.13, 24.75], [-0.05, -4.45, 25.44], [-1.97, -4.02, 25.57], [-0.08, -2.58, 26.22], [-1.95, -2.25, 26.31], [-1.68, -0.35, 27.16], [-3.79, -9.29, 7.15], [-3.79, -7.68, 8.0], [-1.89, -7.18, 7.78], [-3.79, -5.73, 8.55], [-1.9, -5.35, 8.57], [-3.79, -8.62, 9.51], [-1.89, -5.74, 10.61], [-3.78, -9.1, 11.41], [-1.89, -8.7, 11.53], [-3.79, -7.22, 12.09], [-1.89, -6.86, 12.23], [-3.79, -10.13, 12.97], [-1.89, -7.19, 14.14], [-1.89, -5.34, 14.87], [-1.89, -10.1, 15.02], [-3.79, -8.62, 15.61], [-1.89, -8.26, 15.75], [-1.89, -6.41, 16.48], [-1.89, -8.59, 17.66], [-1.89, -6.74, 18.39], [-3.79, -6.38, 18.54], [-3.79, -10.02, 19.12], [-1.89, -9.65, 19.27], [-1.89, -7.81, 20.0], [-1.89, -9.99, 21.17], [-1.89, -8.14, 21.91], [-3.77, -7.77, 22.05], [-1.89, -6.31, 22.65], [-3.77, -5.94, 22.77], [-1.88, -9.22, 23.51], [-3.72, -6.25, 24.75], [-1.77, -9.52, 25.37], [-3.71, -9.14, 25.58], [-1.8, -7.7, 26.17], [-3.73, -7.36, 26.3], [-4.0, -5.47, 27.16], [-0.0, -9.29, 7.15], [-0.0, -7.68, 8.0], [-5.68, -7.18, 7.78], [-0.0, -5.73, 8.55], [-5.69, -5.35, 8.57], [-0.0, -8.62, 9.51], [-5.68, -5.74, 10.61], [-7.57, -9.1, 11.41], [-5.68, -8.7, 11.53], [0.0, -7.22, 12.09], [-5.68, -6.86, 12.23], [0.0, -10.13, 12.97], [-5.68, -7.19, 14.14], [-5.68, -5.34, 14.87], [-5.68, -10.1, 15.02], [0.0, -8.62, 15.61], [-5.68, -8.26, 15.75], [-5.68, -6.41, 16.48], [-5.68, -8.59, 17.66], [-5.68, -6.74, 18.39], [0.0, -6.38, 18.54], [0.0, -10.02, 19.12], [-5.68, -9.65, 19.27], [-5.68, -7.81, 20.0], [-5.68, -9.99, 21.17], [-5.68, -8.14, 21.91], [-7.56, -7.78, 22.06], [-5.66, -6.3, 22.64], [-7.56, -5.92, 22.77], [-5.59, -9.22, 23.5], [-7.51, -6.27, 24.65], [-5.63, -9.57, 25.44], [-7.5, -9.18, 25.46], [-5.6, -7.69, 26.22], [-7.51, -7.23, 26.3], [-0.09, -5.53, 27.01], [-1.07, -0.81, 48.87], [-4.59, -0.76, 48.77], [-2.82, -1.62, 48.12], [-6.63, -1.54, 48.07], [-2.85, -3.34, 46.94], [-4.74, -4.71, 46.92], [-0.92, -4.65, 46.82], [-2.81, -8.43, 46.69], [-2.8, -2.07, 45.04], [-6.75, -2.08, 45.0], [-0.86, -0.8, 44.97], [-4.84, -0.85, 44.9], [-2.94, -8.54, 43.22], [-2.76, -3.36, 43.13], [-1.07, -4.62, 43.13], [-0.91, -9.76, 43.1], [-4.71, -0.74, 41.44], [-2.82, -7.15, 41.37], [-2.81, -2.03, 41.27], [-0.93, -0.74, 41.2], [-0.92, -4.64, 39.53], [-1.07, -9.74, 39.5], [-2.76, -8.48, 39.51], [-2.94, -3.42, 39.42], [-1.05, -0.85, 37.74], [-4.65, -0.8, 37.66], [-2.96, -2.06, 37.66], [-6.59, -2.08, 37.63], [-2.82, -3.3, 35.96], [-4.71, -4.59, 35.89], [-0.92, -4.6, 35.79], [-2.82, -8.43, 35.72], [-2.81, -2.07, 34.06], [-6.75, -2.06, 34.03], [-0.86, -0.8, 34.03], [-4.84, -0.86, 33.94], [-2.93, -8.54, 32.28], [-2.78, -3.38, 32.22], [-1.08, -4.63, 32.18], [-0.88, -9.74, 32.15], [-4.78, -0.77, 30.5], [-2.78, -7.12, 30.45], [-2.87, -2.01, 30.41], [-1.03, -0.71, 30.23], [-0.4, -4.51, 28.77], [-1.45, -9.72, 28.55], [-3.23, -8.46, 28.65], [-2.43, -3.34, 28.62], [-4.85, -5.93, 48.87], [-0.81, -5.88, 48.77], [-6.6, -6.74, 48.12], [-2.85, -6.66, 48.07], [-6.64, -8.46, 46.94], [-0.96, -9.83, 46.92], [-4.71, -9.77, 46.82], [-6.6, -3.31, 46.69], [-6.59, -7.19, 45.04], [-2.96, -7.2, 45.0], [-4.64, -5.92, 44.97], [-1.05, -5.97, 44.9], [-6.73, -3.41, 43.22], [-6.54, -8.48, 43.13], [-4.86, -9.74, 43.13], [-4.7, -4.64, 43.1], [-0.93, -5.86, 41.44], [-6.6, -2.03, 41.37], [-6.6, -7.16, 41.27], [-4.72, -5.86, 41.2], [-4.7, -9.76, 39.53], [-4.86, -4.62, 39.5], [-6.54, -3.36, 39.51], [-6.73, -8.54, 39.42], [-4.83, -5.97, 37.74], [-0.87, -5.92, 37.66], [-6.75, -7.18, 37.66], [-2.81, -7.2, 37.63], [-6.61, -8.42, 35.96], [-0.93, -9.71, 35.89], [-4.71, -9.72, 35.79], [-6.61, -3.3, 35.72], [-6.59, -7.2, 34.06], [-2.96, -7.18, 34.03], [-4.65, -5.92, 34.03], [-1.05, -5.98, 33.94], [-6.74, -3.4, 32.24], [-6.53, -8.46, 32.17], [-4.87, -9.75, 32.18], [-4.72, -4.62, 32.14], [-0.85, -5.89, 30.51], [-6.7, -2.04, 30.32], [-6.5, -7.18, 30.27], [-4.64, -5.84, 30.23], [-5.28, -9.62, 28.77], [-4.22, -4.6, 28.55], [-5.97, -3.31, 28.52], [-7.28, -8.44, 28.5]], "largest_force_eV_per_A": 0.021}, "notes_on_the_results": {"warnings": ["The slab of TiO₂ carries a field, by which its levels are put 0.15 eV lower at the interface than in its middle. The values are less sure for that.", "In r²SCAN's narrower gaps the two crystals' bands overlap, so charge that passes between them may make the offsets too small."]}, "run_times": ["structure search with the learned potential PET-MAD and D3 (240 atoms): 581 s on 16 vCPUs (AMD EPYC).", "r²SCAN+rVV10 potentials and edges of a bulk crystal in our DFT code, 2 runs (6 to 12 atoms): 7 to 11 s each on 16 vCPUs (AMD EPYC, Intel Xeon).", "HSE06 band edges of a bulk crystal in our DFT code, 2 runs (6 to 12 atoms): 8 to 19 s each on 16 vCPUs (AMD EPYC).", "r²SCAN+rVV10 relaxation of a slab in our DFT code, 3 runs (96 to 240 atoms): 53 to 792 s each on 16 vCPUs (AMD EPYC, Intel Xeon).", "r²SCAN+rVV10 single point of a slab in our DFT code, 3 runs (96 to 240 atoms): 62 to 749 s each on 16 vCPUs (AMD EPYC, Intel Xeon)."]}